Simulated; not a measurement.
{"material": "P2₁/c As₂S₃(010) on Pa-3 MgTe₂(110)", "family": "junctions of semiconductors and insulators", "design": {"substrate": "MgTe2", "film": "As2S3", "fit": 1}, "method": "One abrupt interface between two stoichiometric slabs in vacuum, at 0 K, with the film strained to the substrate. Indices are on the axes of each space group's standard setting. Each crystal was relaxed beforehand in r²SCAN+rVV10 in VASP. The learned potential PET-MAD ranked its faces and endings, and with D3 chose the arrangement, and but for magnetic metals and some other magnets set the film's thinning and inner displacements and each slab's far face, which DFT holds as they are. r²SCAN+rVV10 in our DFT code (PAW, 480 eV, dipole correction) relaxed up to 6 Å on each side of the interface, and the same atoms of each slab alone, for up to three pairs of endings. The values are those of the pair with the highest work of separation less the cost of its two cuts, which is the potential's less what the bare slabs gain in DFT. Band edges are those of the unstrained bulk crystals in HSE06, plus any spin–orbit shift from r²SCAN in VASP, lined up by the atoms' potentials in each slab's middle, and followed to the interface along any field there.", "check_against_measurements": {"summary": "The valence offsets were compared with published measurements on 103 pairs, whatever face was measured, and the conduction offsets on 40, many of them derived from measured gaps. They were 0.91 and 0.93 eV off (root mean square). Half of the valence offsets were within 0.38 eV, but 19 missed by over 1 eV, and the worst by 3.9 eV. Sorted afterwards, those with a face that is said to be made neutral by a partly filled plane, or with a warning of a field, did no better than predicting no change, and those with a gap of over 6 eV were about 1.2 eV off. The work and the dipole are unchecked. About a fifth of the library was added after this comparison: most of its magnets, ordered alloys and semimetals, every crystal of over 24 atoms, and those with Pr, Nd or a noble gas.", "properties": {"valence offset": {"bar": "missed, with a mean error in a change of 0.92 eV, against a bar of 0.35 and 1.76 for predicting no change", "least_change_taken_as_resolved": "0.95 eV"}, "conduction offset": {"bar": "missed, with a mean error in a change of 0.70 eV, against a bar of 0.35 and 1.42 for predicting no change", "least_change_taken_as_resolved": "0.95 eV"}}}, "warnings": ["Nothing tests how far the two crystals would react in time, or whether this interface could be grown. Other faces, endings or oxygen contents can give very different values."], "caution": "Some of these results are doubtful; see the notes after them.", "substrate": {"formula": "MgTe2", "space_group": "Pa-3", "lattice_lengths_A": [7.043, 7.043, 7.043], "face": "(110)", "cells_in_the_ending": 1, "outer_planes_before_relaxing": "Te, Mg₂Te₂ at 1.1 Å, Te₂ at 2.4 Å (the cut goes through a plane of Te₂, and leaves it partly filled, with Te)", "on_the_relaxed_bare_face": "each element's outermost atom lies at a depth of 0.0 Å for Te and 1.5 Å for Mg", "hse06_gap_eV": 1.74, "r2scan_rvv10_gap_without_spin_orbit_coupling_eV": 1.33, "spin_orbit_coupling_included": true, "bare_ionisation_energy_eV": 5.43, "bare_electron_affinity_eV": 3.69}, "film": {"formula": "As2S3", "space_group": "P2_1/c", "lattice_lengths_A": [4.258, 9.609, 12.206], "face": "(010)", "cells_in_the_ending": 1, "outer_planes_before_relaxing": "S₂, As₂S at 0.9 Å, As₂S at 2.0 Å, S₂ at 2.7 Å", "on_the_relaxed_bare_face": "each element's outermost atom lies at a depth of 0.0 Å for S and 0.7 Å for As", "note": "The lattice lengths are the unstrained crystal's, and the bare levels the strained film's.", "hse06_gap_eV": 2.7, "r2scan_rvv10_gap_without_spin_orbit_coupling_eV": 2.06, "spin_orbit_coupling_included": true, "bare_ionisation_energy_eV": 6.26, "bare_electron_affinity_eV": 3.55}, "fit": "3 cells of As₂S₃(010) on 2 of MgTe₂(110), with [100] along [1-11], in 140.3 Å² and 228 atoms; the film is strained by +0.3% and −4.5% in the plane and +0.9% along its normal", "values": {"valence_offset_eV": -0.85, "conduction_offset_eV": 0.11, "work_of_separation_J_per_m2": 0.29, "shortest_distance_across_A": 3.0, "interface_dipole_eV": -0.02, "alignment": "between types I and II, as the two conduction edges are nearly level"}, "standard_errors": {}, "definitions": {"valence_offset_eV": "The film's valence edge less the substrate's.", "conduction_offset_eV": "The film's conduction edge less the substrate's.", "work_of_separation_J_per_m2": "The energy to part the interface into two relaxed slabs, with the film still strained.", "shortest_distance_across_A": "The shortest distance between an atom of the substrate and one of the film.", "interface_dipole_eV": "How far joining raises the film's levels against the substrate's, from where a common vacuum level puts them."}, "search": ["the learned potential PET-MAD, with D3's dispersion, relaxed 32 placings, and has a work of separation of 0.29 J/m² for this one", "MgTe₂ ends, before relaxing and in one cell of its face, in Te, Mg₂Te₂ at 1.1 Å, Te₂ at 2.4 Å (the cut goes through a plane of Te₂, and leaves it partly filled, with Te)", "As₂S₃ ends, before relaxing and in one cell of its face, in S₂, As₂S at 0.9 Å, As₂S at 2.0 Å, S₂ at 2.7 Å"], "other_endings": [], "bonding": "shortest distance across 3.00 Å (S–Mg, the film's atom first); contacts within 1.17 times their covalent radii and 0.7 Å of both atoms' shortest: none", "structure": {"cell_A": [[7.043, 9.96, 0.0], [-7.043, 9.96, 0.0], [0.0, 0.0, 56.0]], "symbols": "Te Mg Mg Te Te Te Te Mg Mg Te Te Te Te Mg Mg Te Te Te Te Mg Mg Te Te Te Te Mg Mg Te Te Te Te Mg Mg Te Te Te Te Mg Mg Te Te Te Te Mg Mg Te Te Te Te Mg Mg Te Te Te Te Mg Mg Te Te Te Te Mg Mg Te Te Te Te Mg Mg Te Te Te Te Mg Mg Te Te Te Te Mg Mg Te Te Te Te Mg Mg Te Te Te Te Mg Mg Te Te Te Te Mg Mg Te Te Te Te Mg Mg Te Te Te S S As As S S As As S S S S As As S S As As S S S S As As S S As As S S S S As As S S As As S S S S As As S S As As S S S S As As S S As As S S S S As As S S As As S S S S As As S S As As S S S S As As S S As As S S S S As As S S As As S S S S As As S S As As S S S S As As S S As As S S", "substrate_atoms": 108, "positions_from_the_learned_potential_A": [[-2.36, 14.88, 7.28], [6.94, 10.07, 8.91], [-0.02, 5.01, 8.82], [-4.45, 11.05, 8.43], [4.37, 8.89, 8.35], [2.85, 5.05, 9.38], [-0.87, 12.56, 9.91], [3.57, 7.52, 10.85], [-3.66, 12.44, 10.9], [-0.81, 16.35, 11.11], [0.88, 8.56, 11.03], [0.77, 2.49, 12.16], [-2.75, 9.98, 12.31], [0.0, 4.98, 13.46], [0.0, 0.0, 13.46], [2.72, 6.11, 13.46], [-2.72, 13.81, 13.46], [-4.32, 9.96, 14.59], [-0.8, 17.43, 14.82], [-3.52, 12.45, 15.95], [3.52, 7.47, 15.95], [-0.8, 11.32, 15.95], [0.8, 3.62, 15.95], [0.8, 7.47, 17.08], [-2.72, 14.94, 17.31], [0.0, 0.0, 18.44], [0.0, 4.98, 18.44], [-4.32, 11.09, 18.44], [4.32, 8.83, 18.44], [2.72, 4.98, 19.57], [-0.8, 12.45, 19.8], [3.52, 7.47, 20.93], [-3.52, 12.45, 20.93], [-0.8, 16.3, 20.93], [0.8, 8.6, 20.93], [0.8, 2.49, 22.06], [-2.72, 9.96, 22.29], [0.0, 4.98, 23.42], [0.0, 0.0, 23.42], [2.72, 6.11, 23.42], [-2.72, 13.81, 23.42], [-4.3, 9.96, 24.56], [-0.75, 17.43, 24.72], [-3.6, 12.44, 25.94], [3.64, 7.48, 25.95], [-0.87, 11.36, 25.83], [0.74, 3.63, 25.89], [0.86, 7.2, 27.05], [-2.78, 14.88, 27.32], [-6.97, 9.89, 28.05], [-0.08, 4.89, 28.36], [-4.38, 11.1, 28.39], [4.47, 8.83, 28.39], [2.46, 5.35, 29.39], [-2.36, 4.92, 7.28], [-0.1, 10.07, 8.91], [-0.02, 14.97, 8.82], [2.59, 11.05, 8.43], [-2.68, 8.89, 8.35], [2.85, 15.01, 9.38], [-0.87, 2.6, 9.91], [-3.47, 7.52, 10.85], [3.38, 12.44, 10.9], [-0.81, 6.39, 11.11], [0.88, 18.52, 11.03], [0.77, 12.45, 12.16], [4.3, 9.98, 12.31], [0.0, 14.94, 13.46], [0.0, 9.96, 13.46], [2.72, 16.07, 13.46], [4.32, 13.81, 13.46], [2.72, 9.96, 14.59], [-0.8, 7.47, 14.82], [3.52, 12.45, 15.95], [-3.52, 7.47, 15.95], [-0.8, 1.36, 15.95], [0.8, 13.58, 15.95], [0.8, 17.43, 17.08], [-2.72, 4.98, 17.31], [0.0, 9.96, 18.44], [0.0, 14.94, 18.44], [2.72, 11.09, 18.44], [-2.72, 8.83, 18.44], [2.72, 14.94, 19.57], [-0.8, 2.49, 19.8], [-3.52, 7.47, 20.93], [3.52, 12.45, 20.93], [-0.8, 6.34, 20.93], [0.8, 18.56, 20.93], [0.8, 12.45, 22.06], [4.32, 9.96, 22.29], [0.0, 14.94, 23.42], [0.0, 9.96, 23.42], [2.72, 16.07, 23.42], [-2.72, 3.85, 23.42], [2.74, 9.93, 24.57], [-0.79, 7.49, 24.74], [3.49, 12.4, 25.96], [-3.39, 7.49, 25.95], [-0.86, 1.39, 25.86], [0.81, 13.54, 25.78], [0.89, 17.39, 26.96], [-2.85, 4.9, 27.51], [0.11, 9.76, 27.91], [-0.08, 15.0, 28.04], [2.68, 10.95, 28.41], [-2.65, 8.91, 28.49], [2.26, 14.54, 29.49], [-0.65, 10.85, 48.72], [2.24, 3.81, 48.62], [-0.18, 8.73, 48.02], [0.09, 3.55, 47.91], [-4.0, 10.53, 47.71], [-0.47, 5.56, 46.96], [-3.43, 8.52, 46.73], [-6.02, 10.38, 46.67], [-1.27, 8.8, 46.06], [0.52, 2.54, 45.93], [-3.51, 10.67, 43.88], [-1.66, 4.38, 43.71], [-3.98, 12.79, 43.13], [0.48, 4.68, 43.0], [-2.47, 7.65, 42.88], [1.05, 2.67, 42.02], [-3.05, 9.65, 41.89], [-2.81, 4.49, 41.77], [-5.19, 9.36, 41.19], [4.7, 12.33, 41.02], [-0.56, 10.94, 39.03], [2.28, 3.95, 38.85], [-0.1, 8.82, 38.28], [0.14, 3.66, 38.15], [-3.95, 10.63, 38.03], [-0.44, 5.66, 37.16], [-3.39, 8.63, 37.04], [-5.96, 10.47, 36.92], [-1.24, 8.93, 36.34], [0.63, 2.64, 36.17], [-3.46, 10.73, 34.02], [-1.57, 4.47, 33.98], [-3.91, 12.86, 33.32], [0.52, 4.71, 33.2], [-2.46, 7.75, 32.94], [1.1, 2.71, 32.24], [-3.08, 9.74, 31.99], [-2.76, 4.53, 32.04], [-5.28, 9.4, 31.43], [4.78, 12.35, 31.34], [-3.0, 7.53, 48.72], [-0.1, 0.49, 48.62], [-2.53, 5.41, 48.02], [4.78, 10.19, 47.91], [0.7, 17.17, 47.71], [4.22, 12.2, 46.96], [1.26, 15.16, 46.73], [-1.33, 17.02, 46.67], [-3.62, 5.48, 46.06], [5.22, 9.18, 45.93], [1.19, 17.31, 43.88], [3.04, 11.02, 43.71], [-6.33, 9.47, 43.13], [5.18, 11.32, 43.0], [2.22, 14.29, 42.88], [5.75, 9.31, 42.02], [1.65, 16.29, 41.89], [1.89, 11.13, 41.77], [-0.49, 16.0, 41.19], [2.35, 9.01, 41.02], [-2.9, 7.62, 39.03], [-0.07, 0.63, 38.85], [-2.45, 5.5, 38.28], [4.83, 10.3, 38.15], [0.74, 17.27, 38.03], [4.26, 12.3, 37.16], [1.31, 15.27, 37.04], [-1.27, 17.11, 36.92], [-3.59, 5.61, 36.34], [5.32, 9.28, 36.17], [1.25, 17.38, 34.17], [3.08, 11.16, 34.04], [-6.32, 9.51, 33.44], [5.23, 11.39, 33.35], [2.29, 14.39, 33.17], [5.73, 9.35, 32.39], [1.75, 16.39, 32.13], [1.99, 11.2, 32.06], [-0.43, 16.12, 31.42], [2.45, 9.05, 31.44], [1.7, 14.17, 48.72], [4.59, 7.13, 48.62], [2.17, 12.05, 48.02], [2.43, 6.87, 47.91], [-1.65, 13.85, 47.71], [1.88, 8.88, 46.96], [-1.08, 11.84, 46.73], [-3.67, 13.7, 46.67], [1.08, 12.12, 46.06], [2.87, 5.86, 45.93], [-1.16, 13.99, 43.88], [0.69, 7.7, 43.71], [-1.63, 16.11, 43.13], [2.83, 8.0, 43.0], [-0.12, 10.97, 42.88], [3.4, 5.99, 42.02], [-0.7, 12.97, 41.89], [-0.46, 7.81, 41.77], [-2.84, 12.68, 41.19], [0.0, 5.69, 41.02], [1.79, 14.26, 39.03], [4.62, 7.27, 38.85], [2.25, 12.14, 38.28], [2.48, 6.98, 38.15], [-1.6, 13.95, 38.03], [1.91, 8.98, 37.16], [-1.04, 11.95, 37.04], [-3.62, 13.79, 36.92], [1.1, 12.25, 36.34], [2.97, 5.96, 36.17], [-1.05, 14.07, 34.14], [0.61, 7.72, 33.95], [-1.51, 16.21, 33.44], [2.81, 8.1, 33.46], [-0.09, 11.03, 33.08], [3.45, 6.1, 32.52], [-0.6, 13.06, 32.16], [-0.39, 7.94, 31.96], [-2.73, 12.84, 31.39], [-0.0, 5.75, 31.18]], "relaxed_positions_A": [[-2.36, 14.88, 7.28], [6.94, 10.07, 8.91], [-0.02, 5.01, 8.82], [-4.45, 11.05, 8.43], [4.37, 8.89, 8.35], [2.85, 5.05, 9.38], [-0.87, 12.56, 9.91], [3.57, 7.52, 10.85], [-3.66, 12.44, 10.9], [-0.81, 16.35, 11.11], [0.88, 8.56, 11.03], [0.77, 2.49, 12.16], [-2.75, 9.98, 12.31], [0.0, 4.98, 13.46], [0.0, 0.0, 13.46], [2.72, 6.11, 13.46], [-2.72, 13.81, 13.46], [-4.32, 9.96, 14.59], [-0.8, 17.43, 14.82], [-3.52, 12.45, 15.95], [3.52, 7.47, 15.95], [-0.8, 11.32, 15.95], [0.8, 3.62, 15.95], [0.8, 7.47, 17.08], [-2.72, 14.94, 17.31], [0.0, 0.0, 18.44], [0.0, 4.98, 18.44], [-4.32, 11.09, 18.44], [4.32, 8.83, 18.44], [2.72, 4.98, 19.57], [-0.8, 12.45, 19.8], [3.52, 7.47, 20.93], [-3.52, 12.45, 20.93], [-0.8, 16.3, 20.93], [0.8, 8.6, 20.93], [0.8, 2.49, 22.06], [-2.72, 9.96, 22.29], [0.0, 4.98, 23.42], [0.0, 0.0, 23.42], [2.72, 6.11, 23.42], [-2.72, 13.81, 23.42], [-4.3, 9.96, 24.56], [-0.75, 17.43, 24.74], [-3.61, 12.43, 25.93], [3.64, 7.47, 25.96], [-0.87, 11.36, 25.85], [0.72, 3.63, 25.9], [0.83, 7.22, 27.07], [-2.77, 14.86, 27.32], [-6.97, 9.9, 28.06], [-0.07, 4.88, 28.35], [-4.37, 11.12, 28.41], [4.47, 8.83, 28.4], [2.48, 5.33, 29.4], [-2.36, 4.92, 7.28], [-0.1, 10.07, 8.91], [-0.02, 14.97, 8.82], [2.59, 11.05, 8.43], [-2.68, 8.89, 8.35], [2.85, 15.01, 9.38], [-0.87, 2.6, 9.91], [-3.47, 7.52, 10.85], [3.38, 12.44, 10.9], [-0.81, 6.39, 11.11], [0.88, 18.52, 11.03], [0.77, 12.45, 12.16], [4.3, 9.98, 12.31], [0.0, 14.94, 13.46], [0.0, 9.96, 13.46], [2.72, 16.07, 13.46], [4.32, 13.81, 13.46], [2.72, 9.96, 14.59], [-0.8, 7.47, 14.82], [3.52, 12.45, 15.95], [-3.52, 7.47, 15.95], [-0.8, 1.36, 15.95], [0.8, 13.58, 15.95], [0.8, 17.43, 17.08], [-2.72, 4.98, 17.31], [0.0, 9.96, 18.44], [0.0, 14.94, 18.44], [2.72, 11.09, 18.44], [-2.72, 8.83, 18.44], [2.72, 14.94, 19.57], [-0.8, 2.49, 19.8], [-3.52, 7.47, 20.93], [3.52, 12.45, 20.93], [-0.8, 6.34, 20.93], [0.8, 18.56, 20.93], [0.8, 12.45, 22.06], [4.32, 9.96, 22.29], [0.0, 14.94, 23.42], [0.0, 9.96, 23.42], [2.72, 16.07, 23.42], [-2.72, 3.85, 23.42], [2.73, 9.94, 24.56], [-0.79, 7.49, 24.75], [3.48, 12.4, 25.97], [-3.38, 7.49, 25.96], [-0.87, 1.38, 25.86], [0.81, 13.55, 25.79], [0.88, 17.39, 26.98], [-2.86, 4.88, 27.53], [0.09, 9.77, 27.94], [-0.08, 15.0, 28.07], [2.67, 10.96, 28.45], [-2.67, 8.9, 28.53], [2.26, 14.51, 29.52], [-0.63, 10.94, 48.71], [2.26, 3.9, 48.61], [-0.16, 8.81, 48.01], [0.11, 3.64, 47.9], [-3.98, 10.62, 47.7], [-0.45, 5.65, 46.95], [-3.41, 8.6, 46.72], [-6.0, 10.46, 46.66], [-1.25, 8.88, 46.05], [0.54, 2.63, 45.91], [-3.49, 10.76, 43.87], [-1.64, 4.46, 43.7], [-3.96, 12.87, 43.12], [0.5, 4.76, 42.99], [-2.45, 7.74, 42.87], [1.07, 2.76, 42.01], [-3.03, 9.74, 41.88], [-2.79, 4.57, 41.76], [-5.17, 9.44, 41.17], [4.72, 12.41, 41.0], [-0.54, 11.02, 39.02], [2.3, 4.04, 38.84], [-0.08, 8.9, 38.26], [0.16, 3.74, 38.14], [-3.93, 10.72, 38.01], [-0.41, 5.74, 37.15], [-3.37, 8.71, 37.03], [-5.94, 10.56, 36.91], [-1.22, 9.01, 36.33], [0.65, 2.72, 36.15], [-3.45, 10.74, 34.04], [-1.58, 4.46, 34.0], [-3.92, 12.86, 33.33], [0.53, 4.71, 33.23], [-2.44, 7.76, 33.01], [1.11, 2.72, 32.23], [-3.07, 9.73, 32.02], [-2.75, 4.51, 32.05], [-5.26, 9.4, 31.45], [4.78, 12.34, 31.34], [-2.98, 7.62, 48.71], [-0.08, 0.58, 48.61], [-2.51, 5.49, 48.01], [4.8, 10.28, 47.9], [0.72, 17.26, 47.7], [4.24, 12.29, 46.95], [1.28, 15.24, 46.72], [-1.31, 17.1, 46.66], [-3.6, 5.56, 46.05], [5.24, 9.27, 45.91], [1.21, 17.4, 43.87], [3.06, 11.1, 43.7], [-6.31, 9.55, 43.12], [5.2, 11.4, 42.99], [2.24, 14.38, 42.87], [5.77, 9.4, 42.01], [1.67, 16.38, 41.88], [1.91, 11.22, 41.76], [-0.47, 16.08, 41.17], [2.37, 9.09, 41.0], [-2.88, 7.7, 39.02], [-0.05, 0.72, 38.84], [-2.42, 5.58, 38.26], [4.85, 10.38, 38.14], [0.76, 17.36, 38.01], [4.28, 12.38, 37.15], [1.33, 15.35, 37.03], [-1.25, 17.2, 36.91], [-3.57, 5.69, 36.33], [5.34, 9.36, 36.15], [1.26, 17.37, 34.19], [3.11, 11.17, 34.05], [-6.3, 9.5, 33.45], [5.25, 11.39, 33.36], [2.29, 14.38, 33.19], [5.75, 9.35, 32.39], [1.75, 16.38, 32.15], [2.01, 11.19, 32.07], [-0.43, 16.13, 31.42], [2.48, 9.06, 31.44], [1.72, 14.26, 48.71], [4.61, 7.22, 48.61], [2.19, 12.13, 48.01], [2.45, 6.96, 47.9], [-1.63, 13.94, 47.7], [1.9, 8.97, 46.95], [-1.06, 11.92, 46.72], [-3.65, 13.78, 46.66], [1.1, 12.2, 46.05], [2.89, 5.95, 45.91], [-1.14, 14.08, 43.87], [0.71, 7.78, 43.7], [-1.61, 16.19, 43.12], [2.85, 8.08, 42.99], [-0.1, 11.06, 42.87], [3.42, 6.08, 42.01], [-0.68, 13.06, 41.88], [-0.44, 7.9, 41.76], [-2.82, 12.76, 41.17], [0.02, 5.77, 41.0], [1.81, 14.34, 39.02], [4.64, 7.36, 38.84], [2.27, 12.22, 38.26], [2.5, 7.06, 38.14], [-1.58, 14.04, 38.01], [1.93, 9.06, 37.15], [-1.02, 12.03, 37.03], [-3.6, 13.88, 36.91], [1.12, 12.33, 36.33], [2.99, 6.04, 36.15], [-1.04, 14.09, 34.16], [0.63, 7.72, 33.96], [-1.51, 16.23, 33.43], [2.83, 8.1, 33.47], [-0.07, 11.03, 33.12], [3.46, 6.11, 32.52], [-0.59, 13.05, 32.19], [-0.4, 7.92, 31.98], [-2.71, 12.83, 31.41], [0.01, 5.75, 31.22]], "largest_force_eV_per_A": 0.02}, "notes_on_the_results": {"warnings": ["MgTe₂'s bare levels, and so the dipole, are those of its partly filled plane, and may be far from a real surface's. So may the line-up, where the crystals hardly bond."]}, "run_times": ["structure search with the learned potential PET-MAD and D3 (228 atoms): 475 s on 16 vCPUs (AMD EPYC).", "r²SCAN+rVV10 potentials and edges of a bulk crystal in our DFT code, 2 runs (12 to 20 atoms): 6 to 8 s each on 16 vCPUs (AMD EPYC).", "HSE06 band edges of a bulk crystal in our DFT code, 2 runs (12 to 20 atoms): 18 to 20 s each on 16 vCPUs (AMD EPYC).", "r²SCAN+rVV10 relaxation of a slab in our DFT code, 3 runs (108 to 228 atoms): 131 to 605 s each on 16 vCPUs (AMD EPYC, Intel Xeon).", "r²SCAN+rVV10 single point of a slab in our DFT code, 3 runs (108 to 228 atoms): 77 to 281 s each on 16 vCPUs (AMD EPYC, Intel Xeon)."]}